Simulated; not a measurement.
{"series": "Ordered monolayers: R–NH₂ → RNH₂*; bare monoclinic ZrO₂(-111); 2.25 molecules per nm²", "what_changes": "the tail", "about": "These values are gathered from the members' own records, and the series may have further members that aren't given here. A pair of members is compared in the methods that have both. The methods disagree on it if two put it in opposite orders, each by more than any stated margin, and it's otherwise too close to tell if one is within that margin. Signs are counted likewise. A percentage is null where the mean size is within the margin. Agreement between methods doesn't show that they're right.", "quantities": [{"quantity": "the energy of the equation, per molecule, in eV", "methods_and_checks": ["Plane-wave PAW DFT in VASP 6.6.1, at 0 K with no vibrations. rev-vdW-DF2 relaxed the structures, and r²SCAN+rVV10, optB88-vdW and BEEF-vdW are single points on those. These calculations missed our marks against measured monolayers, as their changes of work function are off by 69 to 87%, mostly too negative, and their energies are unchecked. A second, harder search of 55 random layers found a packing over 0.1 eV lower for 3 of them, by up to 0.3 eV (16%). It moved their changes of work function, which depend strongly on the packing, by about 0.14 eV (12%) on average, and by up to 1.6 eV."], "members": [{"member": "R = butyl", "rev-vdW-DF2": -1.6, "r²SCAN+rVV10": -1.72, "optB88-vdW": -1.79, "BEEF-vdW": -1.18}, {"member": "R = phenyl", "rev-vdW-DF2": -1.54, "r²SCAN+rVV10": -1.67, "optB88-vdW": -1.74, "BEEF-vdW": -1.15}, {"member": "R = octyl", "rev-vdW-DF2": -1.91, "r²SCAN+rVV10": -2.04, "optB88-vdW": -2.26, "BEEF-vdW": -1.42}, {"member": "R = 1H,1H,2H,2H-perfluorodecyl", "rev-vdW-DF2": -1.99, "r²SCAN+rVV10": -2.27, "optB88-vdW": -2.53, "BEEF-vdW": -1.77}, {"member": "R = dodecyl", "rev-vdW-DF2": -2.21, "r²SCAN+rVV10": -2.35, "optB88-vdW": -2.67, "BEEF-vdW": -1.67}, {"member": "R = octadecyl", "rev-vdW-DF2": -2.78, "r²SCAN+rVV10": -2.91, "optB88-vdW": -3.45, "BEEF-vdW": -2.18}], "agreement": {"margin": 0.1, "all methods": {"on_each_member's_sign": {"agree": 6, "disagree": 0}, "on_each_pair's_order": {"agree": 12, "disagree": 0, "too_close_to_tell": 3}}, "r²SCAN+rVV10 against rev-vdW-DF2": {"on_each_member's_sign": {"agree": 6, "disagree": 0}, "on_each_pair's_order": {"agree": 12, "disagree": 0, "too_close_to_tell": 3}, "mean_difference": -0.155, "mean_absolute_difference_as_percent_of_the_mean_size": 7.7, "mean_absolute_difference_in_changes_between_members_as_percent_of_their_mean_size": 10.2}, "optB88-vdW against rev-vdW-DF2": {"on_each_member's_sign": {"agree": 6, "disagree": 0}, "on_each_pair's_order": {"agree": 13, "disagree": 0, "too_close_to_tell": 2}, "mean_difference": -0.402, "mean_absolute_difference_as_percent_of_the_mean_size": 20.0, "mean_absolute_difference_in_changes_between_members_as_percent_of_their_mean_size": 43.5}, "BEEF-vdW against rev-vdW-DF2": {"on_each_member's_sign": {"agree": 6, "disagree": 0}, "on_each_pair's_order": {"agree": 12, "disagree": 0, "too_close_to_tell": 3}, "mean_difference": 0.443, "mean_absolute_difference_as_percent_of_the_mean_size": 22.1, "mean_absolute_difference_in_changes_between_members_as_percent_of_their_mean_size": 29.8}}}, {"quantity": "the change of work function, in eV", "methods_and_checks": ["Plane-wave PAW DFT in VASP 6.6.1, at 0 K with no vibrations. rev-vdW-DF2 relaxed the structures, and r²SCAN+rVV10, optB88-vdW and BEEF-vdW are single points on those. These calculations missed our marks against measured monolayers, as their changes of work function are off by 69 to 87%, mostly too negative, and their energies are unchecked. A second, harder search of 55 random layers found a packing over 0.1 eV lower for 3 of them, by up to 0.3 eV (16%). It moved their changes of work function, which depend strongly on the packing, by about 0.14 eV (12%) on average, and by up to 1.6 eV."], "members": [{"member": "R = butyl", "rev-vdW-DF2": -1.35, "r²SCAN+rVV10": -1.35, "optB88-vdW": -1.35, "BEEF-vdW": -1.32}, {"member": "R = phenyl", "rev-vdW-DF2": -1.13, "r²SCAN+rVV10": -1.13, "optB88-vdW": -1.14, "BEEF-vdW": -1.12}, {"member": "R = octyl", "rev-vdW-DF2": -1.59, "r²SCAN+rVV10": -1.6, "optB88-vdW": -1.59, "BEEF-vdW": -1.57}, {"member": "R = 1H,1H,2H,2H-perfluorodecyl", "rev-vdW-DF2": -0.63, "r²SCAN+rVV10": -0.62, "optB88-vdW": -0.63, "BEEF-vdW": -0.6}, {"member": "R = dodecyl", "rev-vdW-DF2": -1.34, "r²SCAN+rVV10": -1.34, "optB88-vdW": -1.34, "BEEF-vdW": -1.32}, {"member": "R = octadecyl", "rev-vdW-DF2": -1.38, "r²SCAN+rVV10": -1.38, "optB88-vdW": -1.38, "BEEF-vdW": -1.36}], "agreement": {"margin": 0.3, "all methods": {"on_each_member's_sign": {"agree": 6, "disagree": 0}, "on_each_pair's_order": {"agree": 6, "disagree": 0, "too_close_to_tell": 9}}, "r²SCAN+rVV10 against rev-vdW-DF2": {"on_each_member's_sign": {"agree": 6, "disagree": 0}, "on_each_pair's_order": {"agree": 6, "disagree": 0, "too_close_to_tell": 9}, "mean_difference": 0.0, "mean_absolute_difference_as_percent_of_the_mean_size": 0.3, "mean_absolute_difference_in_changes_between_members_as_percent_of_their_mean_size": 1.8}, "optB88-vdW against rev-vdW-DF2": {"on_each_member's_sign": {"agree": 6, "disagree": 0}, "on_each_pair's_order": {"agree": 6, "disagree": 0, "too_close_to_tell": 9}, "mean_difference": -0.00167, "mean_absolute_difference_as_percent_of_the_mean_size": 0.1, "mean_absolute_difference_in_changes_between_members_as_percent_of_their_mean_size": 0.9}, "BEEF-vdW against rev-vdW-DF2": {"on_each_member's_sign": {"agree": 6, "disagree": 0}, "on_each_pair's_order": {"agree": 6, "disagree": 0, "too_close_to_tell": 9}, "mean_difference": 0.0217, "mean_absolute_difference_as_percent_of_the_mean_size": 1.8, "mean_absolute_difference_in_changes_between_members_as_percent_of_their_mean_size": 2.3}}}]}